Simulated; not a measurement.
{"series": "Rh clusters on bare CoSi₂(111), ending in a Si–Co–Si trilayer", "what_changes": "the number of atoms", "about": "These values are gathered from the members' own records, and the series may have further members that aren't given here. A pair of members is compared in the methods that have both. The methods disagree on it if two put it in opposite orders, each by more than any stated margin, and it's otherwise too close to tell if one is within that margin. Signs are counted likewise. A percentage is null where the mean size is within the margin. Agreement between methods doesn't show that they're right.", "quantities": [{"quantity": "energy per atom over the bulk metal, in eV", "methods_and_checks": ["Slab DFT in our DFT code, on the lowest flat and heaped clusters that a search with learned potentials and DFT found. Each semilocal method relaxed those, and any hybrid's or VASP's values are single points. A positive binding is a gain. One that breaks or much stretches a bond of the slab counts as reacted, and is used only where no other was found, or where most clusters react. A cluster is heaped if an atom sits on top of others, or stands over 1.2 Å above one and clearly further from the slab, so an upright one counts. Any other is called flat, and can be tilted, puckered or even three-dimensional. Either may be a saddle. This method missed our own marks against measurements. In r²SCAN+rVV10, dimers' binding on metals had a median error of 47% (0.09 eV; always guessing the measured median gives 34%), too strong in 6 of 14, with the right sign in 10 of 11 changes over 0.1 eV. Lone atoms' binding, nearly all on metals, had a median error of 26% (0.53 eV; always guessing the measured median gives 15%), too strong in 21 of 26, with the right sign in 48 of 62 changes over 0.1 eV. Whether the flat cluster of six is the lower gave the observed wetting in 50 of 59 pairs, and wrongly said 'wets' in 9 and 'does not wet' in 0, while guessing that metals alone are wetted gets 50. No nitride, silica or passivated face was among these. The search can miss a form's lowest cluster, and the slab, its mesh or a sheet's cell can be too small. A search of twice the effort from another seed, on 25 random pairs whose surface mostly stays intact, ended over 0.1 eV lower for 8 of 129 structures and as much higher for 1 (by at most 1.2 eV, or 11% of that one's binding against free atoms). It found 6 forms that the first hadn't, and missed 3. With a denser mesh (and a metal one layer thicker) or a wider sheet, the binding per atom of 12 clusters of four against free atoms moved by at most 0.09 eV (2%). Heaped less flat moved by at most 0.11 eV (10% of its mean size), but for one case whose new search missed the lowest heap, by 2.0 eV."], "members": [{"member": "2 atoms", "note": "The surface reacts, and a lower structure may well have been missed.", "r²SCAN+rVV10": -0.09, "RPBE": -0.3}, {"member": "3 atoms", "note": "The surface reacts, and a lower structure may well have been missed.", "r²SCAN+rVV10": -0.1, "RPBE": -0.25}], "agreement": {"margin": 0.04, "RPBE against r²SCAN+rVV10": {"on_each_member's_sign": {"agree": 2, "disagree": 0}, "on_each_pair's_order": {"agree": 0, "disagree": 0, "too_close_to_tell": 1}, "mean_difference": -0.18, "mean_absolute_difference_as_percent_of_the_mean_size": 189.5, "mean_absolute_difference_in_changes_between_members_as_percent_of_their_mean_size": null}}}]}